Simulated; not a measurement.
{"formula": "MgGe2O5", "space_group": "C2/c", "property": "dielectric response", "method": {"name": "r²SCAN perturbation theory, at 0 K", "program": "dft", "known_error": "In our tests against measurements, in r²SCAN, electronic permittivities of main-group and closed-shell compounds were typically 4% too high (65 crystals)."}, "notes": ["The indices and the reflectance, at normal incidence, hold well below the gap and above the vibrations, and the polarisability is by Clausius and Mossotti's relation. A single permittivity is a mean over directions, and the single index and the reflectance follow from the mean electronic permittivity. The principal indices are listed lowest first, and the birefringence is their spread.", "Tensors have x along a and y in the plane of a and b, and a Born tensor is that of the atom at its site's listed position, with a row for each direction of the field. An element's sites are numbered in the structure's order.", "The listed frequencies are harmonic, at Γ and transverse, with each degenerate set given once, and a negative one is imaginary. Stability away from Γ wasn't calculated.", "The remaining notes are on the crystal's structure and ground state.", "The gap in r²SCAN is typically 20 to 30% too narrow, by our tests."], "structure": {"cell": {"a": 6.306, "b": 8.529, "c": 6.874, "beta": 113.87}, "sites": [["Mg", "4e", 0, 0.3217, 0.25], ["Ge", "4a", 0, 0, 0], ["Ge", "4e", 0, 0.6817, 0.25], ["O", "4e", 0, 0.0837, 0.25], ["O", "8f", 0.1262, 0.2007, 0.6181], ["O", "8f", 0.1867, 0.4492, 0.9331]], "relaxed_in": "r²SCAN", "starting_structure": "a guess, made by putting other elements into another crystal's structure, and relaxing or resizing it with learned potentials"}, "values": {"static_permittivity": null, "electronic_permittivity": 3.47, "ionic_permittivity": null, "refractive_index": 1.86, "principal_refractive_indices": [1.837, 1.874, 1.878], "birefringence": 0.041, "reflectance_below_the_gap": 0.091, "electronic_polarisability_Å3_per_formula_unit": 9.11, "static_permittivity_tensor": null, "electronic_permittivity_tensor": [[3.37, 0, 0], [0, 3.51, 0], [0, 0, 3.53]], "born_charges_e": [{"site": "Mg", "mean": 2.34, "tensor": [[2.4, 0, 0.09], [0, 2.42, 0], [0.04, 0, 2.19]]}, {"site": "Ge1", "mean": 4.16, "tensor": [[4.06, 0.24, -0.34], [0.38, 4.11, -0.22], [0.41, 0.04, 4.32]]}, {"site": "Ge2", "mean": 3.25, "tensor": [[3.15, 0, 0.45], [0, 3.47, 0], [-0.2, 0, 3.12]]}, {"site": "O1", "mean": -2.01, "tensor": [[-1.68, 0, 0.55], [0, -1.8, 0], [0.46, 0, -2.55]]}, {"site": "O2", "mean": -1.94, "tensor": [[-1.75, 0.18, 0.11], [0.18, -2.26, -0.5], [0.1, -0.47, -1.81]]}, {"site": "O3", "mean": -1.93, "tensor": [[-2.22, -0.41, -0.49], [-0.41, -1.83, -0.21], [-0.45, -0.27, -1.73]]}], "infrared_active_frequencies_cm-1": [-38, 114, 117, 204, 223, 241, 262, 265, 284, 317, 336, 346, 360, 412, 433, 448, 485, 508, 582, 687, 760, 784, 850, 876], "permittivity_that_each_adds": null, "other_optical_frequencies_cm-1": [-156, 81, 120, 175, 208, 224, 271, 279, 325, 351, 353, 451, 472, 481, 526, 564, 650, 755, 783, 877, 895], "highest_polar_longitudinal_frequency_cm-1": 909}, "ground_state": {"method": "r²SCAN", "program": "dft", "energy_above_hull_meV_per_atom": 90, "magnetic_order": "none"}, "notes_on_the_results": {"notes": ["The static permittivity is too unsure to count as a result. A vibration at Γ is imaginary, at 156i cm⁻¹, so in r²SCAN the crystal would distort, unless zero-point motion or heat holds it. The ions' response holds only at a minimum. Moving the atoms along the vibration at 156i cm⁻¹ would lower the space group to P-1. From the electrons and the real vibrations alone, the static permittivity would be 15.9 along b, and from 8.78 to 11.7 in the plane of a and c, with a mean of 12.1.", "The lowest optical vibration's kinetic energy is 75% O and 19% Mg, and the highest one's 90% O.", "By site, the lowest vibration's kinetic energy is 44% O3, 30% O2 and 19% Mg.", "The structure's symmetry forbids piezoelectricity.", "The remaining notes are on the crystal's structure and ground state.", "Another structure of this formula, one built by analogy in space group P-1, lies 56 meV per atom below the crystal."]}, "run_times": {"this_property": ["r²SCAN DFPT Γ-point phonons, permittivity and Born charges with their ground state (16 atoms, 63 k-points, further k-points of its own for the field's response): 38 s on 16 vCPUs (AMD EPYC)."]}}